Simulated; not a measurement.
{"formula": "AgSe2Cl", "space_group": "P2_1/c", "property": "band gap", "method": {"name": "HSE06, without phonons or spin–orbit coupling, but for the values that name the coupling", "program": "dft", "known_error": "In our tests on 80 compounds of Cu or Ag, HSE06 missed the measured gap by 0.35 eV on average, and was usually too narrow."}, "notes": ["HSE06's band edges were sought on its k-mesh, at points where the ground state's bands lie at or near their edges, and where its own levels pointed to a narrower gap. So a place that symmetry doesn't fix is usually taken from those bands, and is only rough.", "Coordinates of k are in the reciprocal axes of the conventional cell."], "caution": "The crystal's structure or ground state is in some doubt; see the notes after the results.", "structure": {"cell": {"a": 8.386, "b": 4.308, "c": 12.564, "beta": 118.94}, "sites": [["Ag", "4e", 0.1881, 0.0445, 0.2599], ["Se", "4e", 0.3004, 0.0089, 0.6536], ["Se", "4e", 0.4658, 0.6498, 0.3541], ["Cl", "4e", 0.1152, 0.1633, 0.9068]], "relaxed_in": "r²SCAN+rVV10", "starting_structure": "a guess, made by putting other elements into another crystal's structure, and relaxing or resizing it with learned potentials"}, "values": {"band_gap_eV": 2.33, "gap_type": "indirect, but nearly direct", "valence_top_at": "near k = (0.5, 0.1, 0)", "conduction_bottom_at": "zone-boundary point k = (0.5, 0, 0)", "least_direct_gap_eV": 2.36, "least_direct_gap_at": "near k = (0.5, 0.05, 0)", "band_gap_with_spin_orbit_eV": 2.29}, "ground_state": {"method": "r²SCAN+rVV10", "program": "dft", "energy_above_hull_meV_per_atom": 24, "band_gap_eV": 1.63, "magnetic_order": "none"}, "notes_on_the_results": {"notes": ["At their nearest, the two edges' k-points lie 0.14 Å⁻¹ apart.", "The gap with spin–orbit coupling is HSE06's, less the 0.04 eV that the coupling takes from the gap in r²SCAN on this structure.", "The remaining notes are on the crystal's structure and ground state.", "The crystal's relaxation moved far from the starting structure."]}, "run_times": {"this_property": ["HSE06 single point with band energies (16 atoms, 30 k-points, bands at 12 k-points): 47 s on 16 vCPUs (Intel Xeon).", "r²SCAN single point (16 atoms, 24 k-points): 18 s on 4 vCPUs (Intel Xeon).", "r²SCAN single point (16 atoms, 100 k-points): 9 s on 16 vCPUs (Intel Xeon).", "r²SCAN single point with band energies, 3 runs (16 atoms, 24 k-points): from 14 s (bands at 47 k-points) to 17 s (bands at 41 k-points) on 16 vCPUs (Intel Xeon), summing to 48 s.", "r²SCAN single point with band energies (16 atoms, 24 k-points, bands at 24 k-points): 29 s on 4 vCPUs (Intel Xeon).", "r²SCAN+SOC single point with band energies (16 atoms, 24 k-points, with a search for the band edges over many further k-points): 16 s on 16 vCPUs (AMD EPYC).", "Together these used 35 vCPU-minutes.", "Of these, the runs added for a study of the band edges with spin–orbit coupling (methods run: r²SCAN, r²SCAN+SOC) used 23 vCPU-minutes.", "A calculation may also rest on runs that weren't added for it."]}}